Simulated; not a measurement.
{"series": "Pairs of a vacancy of Al with a defect on a site of O in rhombohedral LaAlO3, at the charge -3", "what_changes": "the partner", "about": "These values are gathered from the members' own records, and the series may have further members that aren't given here. A pair of members is compared in the methods that have both. The methods disagree on it if two put it in opposite orders, each by more than any stated margin, and it's otherwise too close to tell if one is within that margin. Signs are counted likewise. A percentage is null where the mean size is within the margin. Agreement between methods doesn't show that they're right.", "quantities": [{"quantity": "the relaxation volume with the Fermi level tied to the valence band's edge, in Å³", "methods_and_checks": ["Plane-wave PAW DFT, from supercells' stresses, with each method on its own lattice. Against measurements, and as a share of their mean size, HSE06 missed the volumes of 12 dopants in Si, Ge, GaAs and diamond by 20% on average, the pressure shifts of 16 levels in Si, Ge, GaAs and InP by 19%, and the traceless dipoles of 6 defects in Si and diamond by 26%, with every clear sign right. Most of those levels' shifts are largely the band's own. No other host was checked, and so no oxide or nitride."], "members": [{"member": "N on a site of O", "note": "In the search this pair lay above its separated parts at every Fermi level, so it isn't bound, and would last only while they can't move.", "HSE06": 11.7, "DD-r²SCAN": 11.2, "r²SCAN": 11.0}, {"member": "a vacancy of O", "HSE06": 7.1, "DD-r²SCAN": 6.7, "r²SCAN": 6.5}], "agreement": {"margin": 0.7, "all methods": {"on_each_member's_sign": {"agree": 2, "disagree": 0}, "on_each_pair's_order": {"agree": 1, "disagree": 0}}, "DD-r²SCAN against HSE06": {"on_each_member's_sign": {"agree": 2, "disagree": 0}, "on_each_pair's_order": {"agree": 1, "disagree": 0}, "mean_difference": -0.45, "mean_absolute_difference_as_percent_of_the_mean_size": 4.8, "mean_absolute_difference_in_changes_between_members_as_percent_of_their_mean_size": 2.2}, "r²SCAN against HSE06": {"on_each_member's_sign": {"agree": 2, "disagree": 0}, "on_each_pair's_order": {"agree": 1, "disagree": 0}, "mean_difference": -0.65, "mean_absolute_difference_as_percent_of_the_mean_size": 6.9, "mean_absolute_difference_in_changes_between_members_as_percent_of_their_mean_size": 2.2}}}]}